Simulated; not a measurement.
{"material": "I4/mmm TiAl₃(112) on R-3m CuAlO₂(11-20)", "family": "metals on semiconductors and insulators", "design": {"substrate": "CuAlO2", "film": "TiAl3", "fit": 1}, "method": "One abrupt interface between two stoichiometric slabs in vacuum, at 0 K, with the film strained to the substrate. Indices are on the axes of each space group's standard setting. Each crystal was relaxed beforehand in r²SCAN+rVV10 in VASP. The learned potential PET-MAD ranked its faces and endings, and with D3 chose the arrangement, and but for magnetic metals and some other magnets set the film's thinning and inner displacements and each slab's far face, which DFT holds as they are. r²SCAN+rVV10 in our DFT code (PAW, 480 eV, dipole correction) relaxed up to 6 Å on each side of the interface, and the same atoms of each slab alone, for up to three pairs of endings. The values are those of the pair with the highest work of separation less the cost of its two cuts, which is the potential's less what the bare slabs gain in DFT. Band edges are those of the unstrained bulk crystals in HSE06, plus any spin–orbit shift from r²SCAN in VASP, lined up by the atoms' potentials in each slab's middle, and followed to the interface along any field there.", "check_against_measurements": {"summary": "The barriers were compared with published measurements on 249 pairs, whatever face was measured and with a pair's two barriers related by its measured gap, and were 0.45 eV off for electrons and 0.53 for holes (root mean square), with the largest misses on wide gaps. Their differences between two substrates under one metal beat predicting none, though for electrons only narrowly without the gaps of over 5 eV, but those between two metals on one substrate didn't: they were 0.44 eV off against 0.38, though 70% of those measured at 0.2 eV or more had the right sign. The works were compared with those of 62 pairs, mostly from liquid drops on ceramics or glass and then raised by 28% (the median by which the solid metals' calculated surface energies exceed their liquids' measured surface tensions), and were 0.76 J/m² too high on average, most of all on nitrides, SiC and diamond, and their differences were worse than predicting none (1.04 against 0.54 J/m²). The dipole is unchecked. Where two metals' barriers were calculated to differ by 0.65 eV or more, the measured difference was typically a third of that, so a ranking of metals is the calculation's, and may not hold in real contacts. The 25 electron barriers that were calculated at 0.6 eV or less, with 1.5 eV or more for holes, were 0.5 eV too low on average. About a fifth of the library was added after this comparison: most of its magnets, ordered alloys and semimetals, every crystal of over 24 atoms, and those with Pr, Nd or a noble gas. Eleven electron barriers with those metals, seven of them Cr's, were then 0.77 eV off, or 0.43 without Cr on BN, which was 2.2 eV too low. Three more were stopped unfinished.", "properties": {"electron barrier": {"bar": "missed, with an error in a change of substrate of 0.63 eV, against a bar of 0.40 and 1.31 for predicting no change", "least_change_taken_as_resolved": "0.65 eV"}, "hole barrier": {"bar": "missed, with an error in a change of substrate of 0.80 eV, against a bar of 0.40 and 1.71 for predicting no change", "least_change_taken_as_resolved": "0.8 eV"}}, "failed": {"a barrier's change between two metals on one substrate": "an error of 0.44 eV, against a bar of 0.40 and 0.38 for predicting no change", "work of separation": "an error in a change of 1.04 J/m², against a bar of 0.45 and 0.54 for predicting no change"}}, "known_limit": "Against measurements of liquid metals on crystals with a gap, this method's works of separation did worse than predicting no change. They are those of ideal, clean faces, and can be many times the measured ones, above all on diamond, SiC and nitrides. Our DFT code often warns that a k-mesh, which is shifted off Γ, lacks the crystal's symmetry. For 107 bulk crystals with that warning, the HSE06 gaps were within 0.1 eV of VASP's. Its effect on the slabs is untested.", "warnings": ["Nothing tests how far the two crystals would react in time, or whether this interface could be grown. Other faces, endings or oxygen contents can give very different values."], "caution": "Some of these results are doubtful; see the notes after them.", "substrate": {"formula": "CuAlO2", "space_group": "R-3m", "lattice_lengths_A": [2.834, 2.834, 16.945], "face": "(11-20)", "cells_in_the_ending": 1, "outer_planes_before_relaxing": "CuAlO₂, CuAlO₂ at 1.4 Å, CuAlO₂ at 2.8 Å", "on_the_relaxed_bare_face": "each element's outermost atom lies at a depth of 0.0 Å for O, 0.1 Å for Cu and 0.3 Å for Al", "hse06_gap_eV": 3.5, "r2scan_rvv10_gap_without_spin_orbit_coupling_eV": 2.24, "spin_orbit_coupling_included": true, "bare_ionisation_energy_eV": 5.56, "bare_electron_affinity_eV": 2.06}, "film": {"formula": "TiAl3", "space_group": "I4/mmm", "lattice_lengths_A": [3.816, 3.816, 8.548], "face": "(112)", "cells_in_the_ending": 1, "outer_planes_before_relaxing": "TiAl₃, TiAl₃ at 2.3 Å", "on_the_relaxed_bare_face": "each element's outermost atom lies at a depth of 0.0 Å for Al and 0.1 Å for Ti", "note": "The lattice lengths are the unstrained crystal's, and the bare levels the strained film's.", "bare_work_function_eV": 4.23}, "fit": "3 cells of TiAl₃(112) on 3 of CuAlO₂(11-20), with [11-1] along [1-100], in 83.2 Å² and 228 atoms; the film is strained by +4.7% and −2.9% in the plane and +0.2% along its normal", "values": {"electron_barrier_eV": 1.61, "hole_barrier_eV": 1.89, "work_of_separation_J_per_m2": 1.4, "shortest_distance_across_A": 1.91, "interface_dipole_eV": 0.57}, "standard_errors": {}, "definitions": {"electron_barrier_eV": "The substrate's conduction edge less the Fermi level.", "hole_barrier_eV": "The Fermi level less the substrate's valence edge.", "work_of_separation_J_per_m2": "The energy to part the interface into two relaxed slabs, with the film still strained.", "shortest_distance_across_A": "The shortest distance between an atom of the substrate and one of the film.", "interface_dipole_eV": "How far joining raises the film's levels against the substrate's, from where a common vacuum level puts them."}, "search": ["the learned potential PET-MAD, with D3's dispersion, relaxed 32 placings, and has a work of separation of 1.48 J/m² for this one", "CuAlO₂ ends, before relaxing and in one cell of its face, in CuAlO₂, CuAlO₂ at 1.4 Å, CuAlO₂ at 2.8 Å", "TiAl₃ ends, before relaxing and in one cell of its face, in TiAl₃, TiAl₃ at 2.3 Å"], "other_endings": [], "bonding": "shortest distance across 1.91 Å (Al–O, the film's atom first); contacts within 1.17 times their covalent radii and 0.7 Å of both atoms' shortest: Al–O 2.4 per nm² at 1.91–1.98 Å, Ti–O 2.4 per nm² at 2.03–2.17 Å, Al–Cu 6.0 per nm² at 2.41–2.69 Å, Ti–Cu 2.4 per nm² at 2.57–2.79 Å, Al–Al 2.4 per nm² at 2.61–2.69 Å, Ti–Al 2.4 per nm² at 2.71–3.01 Å", "structure": {"cell_A": [[4.909, 0.0, 0.0], [0.0, 16.945, 0.0], [0.0, 0.0, 44.8]], "symbols": "Cu Al O O Cu Al O O Cu Al O O Cu Al O O Cu Al O O Cu Al O O Cu Al O O Cu Al O O Cu Al O O Cu Al O O Cu Al O O Cu Al O O Cu Al O O Cu Al O O Cu Al O O Cu Al O O Cu Al O O Cu Al O O Cu Al O O Cu Al O O Cu Al O O Cu Al O O Cu Al O O Cu Al O O Cu Al O O Cu Al O O Cu Al O O Cu Al O O Cu Al O O Cu Al O O Cu Al O O Cu Al O O Cu Al O O Cu Al O O Cu Al O O Cu Al O O Cu Al O O Cu Al O O Cu Al O O Ti Al Al Al Ti Al Al Al Ti Al Al Al Ti Al Al Al Ti Al Al Al Ti Al Al Al Ti Al Al Al Ti Al Al Al Ti Al Al Al Ti Al Al Al Ti Al Al Al Ti Al Al Al Ti Al Al Al Ti Al Al Al Ti Al Al Al Ti Al Al Al Ti Al Al Al Ti Al Al Al", "substrate_atoms": 156, "positions_from_the_learned_potential_A": [[1.64, 5.64, 7.1], [3.27, 2.82, 7.29], [1.82, 3.78, 7.04], [4.73, 1.85, 7.05], [4.09, 5.65, 8.57], [0.82, 2.82, 8.38], [4.14, 3.81, 8.53], [2.4, 1.83, 8.53], [1.64, 5.65, 9.92], [3.27, 2.82, 9.97], [1.65, 3.78, 9.91], [4.89, 1.86, 9.91], [4.09, 5.65, 11.35], [0.82, 2.82, 11.32], [4.09, 3.79, 11.36], [2.45, 1.86, 11.36], [1.64, 5.65, 12.76], [3.27, 2.82, 12.76], [1.64, 3.79, 12.76], [4.91, 1.86, 12.76], [4.09, 5.65, 14.18], [0.82, 2.82, 14.18], [4.09, 3.79, 14.18], [2.45, 1.86, 14.18], [1.64, 5.65, 15.6], [3.27, 2.82, 15.6], [1.64, 3.79, 15.6], [4.91, 1.86, 15.6], [4.09, 5.65, 17.02], [0.82, 2.82, 17.02], [4.09, 3.79, 17.02], [2.45, 1.86, 17.02], [1.64, 5.65, 18.43], [3.27, 2.82, 18.43], [1.64, 3.79, 18.43], [4.91, 1.86, 18.43], [4.1, 5.65, 19.84], [0.79, 2.83, 19.85], [4.06, 3.79, 19.85], [2.42, 1.85, 19.86], [1.66, 5.65, 21.23], [3.2, 2.83, 21.26], [1.58, 3.79, 21.25], [4.84, 1.87, 21.3], [4.12, 5.67, 22.63], [0.71, 2.87, 22.74], [4.01, 3.83, 22.65], [2.33, 1.89, 22.74], [4.73, 0.01, 23.86], [3.1, 3.03, 24.05], [1.52, 3.94, 23.96], [4.67, 1.9, 24.17], [3.27, 11.29, 7.1], [0.0, 8.47, 7.29], [3.46, 9.43, 7.04], [1.45, 7.5, 7.05], [0.82, 11.29, 8.57], [2.45, 8.47, 8.38], [0.87, 9.46, 8.53], [4.04, 7.48, 8.53], [3.27, 11.3, 9.92], [4.91, 8.47, 9.97], [3.29, 9.43, 9.91], [1.62, 7.51, 9.91], [0.82, 11.3, 11.35], [2.45, 8.47, 11.32], [0.82, 9.44, 11.36], [4.09, 7.5, 11.36], [3.27, 11.3, 12.76], [4.91, 8.47, 12.76], [3.27, 9.43, 12.76], [1.64, 7.51, 12.76], [0.82, 11.3, 14.18], [2.45, 8.47, 14.18], [0.82, 9.43, 14.18], [4.09, 7.51, 14.18], [3.27, 11.3, 15.6], [4.91, 8.47, 15.6], [3.27, 9.43, 15.6], [1.64, 7.51, 15.6], [0.82, 11.3, 17.02], [2.45, 8.47, 17.02], [0.82, 9.43, 17.02], [4.09, 7.51, 17.02], [3.27, 11.3, 18.43], [4.91, 8.47, 18.43], [3.27, 9.43, 18.43], [1.64, 7.51, 18.43], [0.84, 11.3, 19.85], [2.51, 8.47, 19.86], [0.88, 9.44, 19.85], [4.14, 7.51, 19.86], [3.31, 11.3, 21.27], [0.12, 8.48, 21.25], [3.4, 9.44, 21.29], [1.74, 7.51, 21.3], [0.88, 11.3, 22.7], [2.65, 8.51, 22.76], [1.02, 9.45, 22.69], [4.24, 7.5, 22.68], [0.92, 5.67, 24.56], [0.24, 8.4, 24.0], [3.68, 9.49, 24.13], [1.87, 7.57, 24.16], [0.0, 16.94, 7.1], [1.64, 14.12, 7.29], [0.18, 15.08, 7.04], [3.09, 13.15, 7.05], [2.45, 16.94, 8.57], [4.09, 14.12, 8.38], [2.51, 15.11, 8.53], [0.77, 13.13, 8.53], [0.0, 16.94, 9.92], [1.64, 14.12, 9.97], [0.01, 15.08, 9.91], [3.26, 13.16, 9.91], [2.46, 16.94, 11.35], [4.09, 14.12, 11.32], [2.46, 15.09, 11.36], [0.81, 13.15, 11.36], [4.91, 16.95, 12.76], [1.64, 14.12, 12.76], [4.91, 15.08, 12.76], [3.27, 13.16, 12.76], [2.45, 16.95, 14.18], [4.09, 14.12, 14.18], [2.45, 15.08, 14.18], [0.82, 13.16, 14.18], [4.91, 16.95, 15.6], [1.64, 14.12, 15.6], [4.91, 15.08, 15.6], [3.27, 13.16, 15.6], [2.45, 16.95, 17.02], [4.09, 14.12, 17.02], [2.45, 15.08, 17.02], [0.82, 13.16, 17.02], [4.91, 16.95, 18.43], [1.64, 14.12, 18.43], [4.91, 15.08, 18.43], [3.27, 13.16, 18.43], [2.43, 0.0, 19.84], [4.07, 14.13, 19.85], [2.43, 15.09, 19.85], [0.8, 13.16, 19.86], [4.85, 0.01, 21.27], [1.59, 14.13, 21.24], [4.86, 15.09, 21.29], [3.22, 13.17, 21.27], [2.36, 0.04, 22.71], [4.0, 14.1, 22.72], [2.4, 15.12, 22.7], [0.72, 13.15, 22.68], [3.43, 11.32, 24.14], [1.56, 14.11, 24.0], [4.88, 15.1, 24.09], [3.1, 13.13, 24.03], [2.46, 1.11, 37.67], [2.31, 3.93, 37.76], [4.85, 2.48, 37.69], [4.85, 16.68, 37.69], [3.88, 3.93, 35.43], [3.89, 1.1, 35.4], [1.42, 16.63, 35.43], [1.43, 2.53, 35.43], [0.4, 1.1, 33.14], [0.4, 3.93, 33.14], [2.86, 2.51, 33.14], [2.86, 16.65, 33.14], [1.8, 3.93, 30.86], [1.8, 1.11, 30.85], [4.26, 16.63, 30.86], [4.26, 2.53, 30.86], [3.31, 1.09, 28.56], [3.27, 3.92, 28.66], [0.8, 2.51, 28.61], [0.85, 16.65, 28.52], [4.71, 3.96, 26.35], [4.84, 1.21, 26.01], [2.32, 16.66, 26.26], [2.32, 2.53, 26.52], [2.46, 12.4, 37.67], [2.31, 15.23, 37.76], [4.85, 13.78, 37.69], [4.85, 11.03, 37.69], [3.88, 15.23, 35.43], [3.89, 12.4, 35.4], [1.42, 10.98, 35.43], [1.43, 13.82, 35.43], [0.4, 12.4, 33.14], [0.4, 15.23, 33.14], [2.86, 13.81, 33.14], [2.86, 11.0, 33.14], [1.8, 15.23, 30.86], [1.8, 12.4, 30.85], [4.26, 10.98, 30.86], [4.26, 13.82, 30.86], [3.21, 12.4, 28.54], [3.3, 15.26, 28.59], [0.78, 13.82, 28.61], [0.72, 10.99, 28.6], [4.74, 15.22, 26.11], [4.75, 12.39, 26.26], [2.06, 10.89, 26.35], [2.27, 13.83, 26.49], [2.46, 6.76, 37.67], [2.31, 9.58, 37.76], [4.85, 8.13, 37.69], [4.85, 5.38, 37.69], [3.88, 9.58, 35.43], [3.89, 6.75, 35.4], [1.42, 5.33, 35.43], [1.43, 8.18, 35.43], [0.4, 6.75, 33.14], [0.4, 9.58, 33.14], [2.86, 8.16, 33.14], [2.86, 5.35, 33.14], [1.8, 9.58, 30.86], [1.8, 6.75, 30.85], [4.26, 5.33, 30.86], [4.26, 8.17, 30.86], [3.2, 6.77, 28.56], [3.17, 9.57, 28.59], [0.74, 8.17, 28.52], [0.77, 5.36, 28.6], [4.46, 9.6, 26.3], [4.58, 6.78, 26.28], [2.31, 5.25, 26.49], [2.07, 8.16, 26.02]], "relaxed_positions_A": [[1.64, 5.64, 7.1], [3.27, 2.82, 7.29], [1.82, 3.78, 7.04], [4.73, 1.85, 7.05], [4.09, 5.65, 8.57], [0.82, 2.82, 8.38], [4.14, 3.81, 8.53], [2.4, 1.83, 8.53], [1.64, 5.65, 9.92], [3.27, 2.82, 9.97], [1.65, 3.78, 9.91], [4.89, 1.86, 9.91], [4.09, 5.65, 11.35], [0.82, 2.82, 11.32], [4.09, 3.79, 11.36], [2.45, 1.86, 11.36], [1.64, 5.65, 12.76], [3.27, 2.82, 12.76], [1.64, 3.79, 12.76], [4.91, 1.86, 12.76], [4.09, 5.65, 14.18], [0.82, 2.82, 14.18], [4.09, 3.79, 14.18], [2.45, 1.86, 14.18], [1.64, 5.65, 15.6], [3.27, 2.82, 15.6], [1.64, 3.79, 15.6], [4.91, 1.86, 15.6], [4.09, 5.65, 17.02], [0.82, 2.82, 17.02], [4.09, 3.79, 17.02], [2.45, 1.86, 17.02], [1.64, 5.65, 18.43], [3.27, 2.82, 18.43], [1.64, 3.79, 18.43], [4.91, 1.86, 18.43], [4.1, 5.65, 19.85], [0.79, 2.83, 19.85], [4.07, 3.79, 19.84], [2.43, 1.84, 19.84], [1.67, 5.64, 21.23], [3.21, 2.82, 21.25], [1.6, 3.79, 21.21], [4.85, 1.86, 21.28], [4.11, 5.66, 22.6], [0.74, 2.85, 22.72], [4.03, 3.82, 22.62], [2.36, 1.88, 22.71], [4.77, -0.0, 23.87], [3.13, 3.03, 24.03], [1.59, 3.95, 23.87], [4.68, 1.88, 24.14], [3.27, 11.29, 7.1], [0.0, 8.47, 7.29], [3.46, 9.43, 7.04], [1.45, 7.5, 7.05], [0.82, 11.29, 8.57], [2.45, 8.47, 8.38], [0.87, 9.46, 8.53], [4.04, 7.48, 8.53], [3.27, 11.3, 9.92], [4.91, 8.47, 9.97], [3.29, 9.43, 9.91], [1.62, 7.51, 9.91], [0.82, 11.3, 11.35], [2.45, 8.47, 11.32], [0.82, 9.44, 11.36], [4.09, 7.5, 11.36], [3.27, 11.3, 12.76], [4.91, 8.47, 12.76], [3.27, 9.43, 12.76], [1.64, 7.51, 12.76], [0.82, 11.3, 14.18], [2.45, 8.47, 14.18], [0.82, 9.43, 14.18], [4.09, 7.51, 14.18], [3.27, 11.3, 15.6], [4.91, 8.47, 15.6], [3.27, 9.43, 15.6], [1.64, 7.51, 15.6], [0.82, 11.3, 17.02], [2.45, 8.47, 17.02], [0.82, 9.43, 17.02], [4.09, 7.51, 17.02], [3.27, 11.3, 18.43], [4.91, 8.47, 18.43], [3.27, 9.43, 18.43], [1.64, 7.51, 18.43], [0.84, 11.3, 19.86], [2.51, 8.46, 19.88], [0.88, 9.44, 19.86], [4.15, 7.51, 19.86], [3.31, 11.3, 21.29], [0.12, 8.48, 21.27], [3.4, 9.44, 21.31], [1.75, 7.5, 21.31], [0.87, 11.29, 22.67], [2.66, 8.51, 22.79], [1.03, 9.44, 22.7], [4.24, 7.5, 22.69], [0.72, 5.45, 24.63], [0.26, 8.37, 24.03], [3.74, 9.48, 24.22], [1.9, 7.62, 24.22], [0.0, 16.94, 7.1], [1.64, 14.12, 7.29], [0.18, 15.08, 7.04], [3.09, 13.15, 7.05], [2.45, 16.94, 8.57], [4.09, 14.12, 8.38], [2.51, 15.11, 8.53], [0.77, 13.13, 8.53], [0.0, 16.94, 9.92], [1.64, 14.12, 9.97], [0.01, 15.08, 9.91], [3.26, 13.16, 9.91], [2.46, 16.94, 11.35], [4.09, 14.12, 11.32], [2.46, 15.09, 11.36], [0.81, 13.15, 11.36], [4.91, 16.95, 12.76], [1.64, 14.12, 12.76], [4.91, 15.08, 12.76], [3.27, 13.16, 12.76], [2.45, 16.95, 14.18], [4.09, 14.12, 14.18], [2.45, 15.08, 14.18], [0.82, 13.16, 14.18], [4.91, 16.95, 15.6], [1.64, 14.12, 15.6], [4.91, 15.08, 15.6], [3.27, 13.16, 15.6], [2.45, 16.95, 17.02], [4.09, 14.12, 17.02], [2.45, 15.08, 17.02], [0.82, 13.16, 17.02], [4.91, 16.95, 18.43], [1.64, 14.12, 18.43], [4.91, 15.08, 18.43], [3.27, 13.16, 18.43], [2.43, -0.0, 19.84], [4.07, 14.12, 19.85], [2.43, 15.09, 19.85], [0.8, 13.16, 19.85], [4.86, 0.0, 21.27], [1.59, 14.12, 21.25], [4.87, 15.08, 21.28], [3.22, 13.16, 21.25], [2.37, 0.03, 22.69], [4.01, 14.09, 22.72], [2.4, 15.11, 22.69], [0.73, 13.14, 22.67], [3.46, 11.32, 24.24], [1.57, 14.09, 24.02], [4.88, 15.08, 24.1], [3.09, 13.1, 23.97], [2.37, 1.18, 37.73], [2.22, 4.01, 37.83], [4.76, 2.56, 37.76], [4.76, 16.76, 37.76], [3.79, 4.01, 35.5], [3.8, 1.18, 35.46], [1.34, 16.71, 35.5], [1.34, 2.61, 35.5], [0.32, 1.18, 33.21], [0.32, 4.01, 33.21], [2.77, 2.59, 33.21], [2.77, 16.72, 33.21], [1.72, 4.01, 30.92], [1.72, 1.18, 30.92], [4.17, 16.71, 30.92], [4.17, 2.6, 30.92], [3.24, 1.16, 28.61], [3.19, 3.99, 28.72], [0.73, 2.58, 28.67], [0.77, 16.72, 28.58], [4.6, 3.98, 26.47], [4.79, 1.28, 26.02], [2.24, 16.72, 26.31], [2.24, 2.61, 26.53], [2.37, 12.48, 37.73], [2.22, 15.31, 37.83], [4.76, 13.85, 37.76], [4.76, 11.11, 37.76], [3.79, 15.3, 35.5], [3.8, 12.48, 35.46], [1.34, 11.06, 35.5], [1.34, 13.9, 35.5], [0.32, 12.48, 33.21], [0.32, 15.3, 33.21], [2.77, 13.88, 33.21], [2.77, 11.08, 33.21], [1.72, 15.3, 30.92], [1.72, 12.48, 30.92], [4.17, 11.06, 30.92], [4.17, 13.9, 30.92], [3.13, 12.47, 28.57], [3.23, 15.34, 28.65], [0.7, 13.91, 28.67], [0.66, 11.07, 28.66], [4.67, 15.3, 26.11], [4.72, 12.45, 26.34], [2.0, 10.94, 26.42], [2.19, 13.96, 26.54], [2.37, 6.83, 37.73], [2.22, 9.66, 37.83], [4.76, 8.21, 37.76], [4.76, 5.46, 37.76], [3.79, 9.66, 35.5], [3.8, 6.83, 35.46], [1.34, 5.41, 35.5], [1.34, 8.25, 35.5], [0.32, 6.83, 33.21], [0.32, 9.66, 33.21], [2.77, 8.24, 33.21], [2.77, 5.43, 33.21], [1.72, 9.66, 30.92], [1.72, 6.83, 30.92], [4.17, 5.41, 30.92], [4.17, 8.25, 30.92], [3.11, 6.87, 28.56], [3.11, 9.66, 28.64], [0.67, 8.25, 28.57], [0.68, 5.44, 28.67], [4.41, 9.66, 26.28], [4.58, 6.79, 26.34], [2.22, 5.28, 26.53], [2.05, 8.18, 26.04]], "largest_force_eV_per_A": 0.071}, "notes_on_the_results": {"warnings": ["The crystals have begun to react or mix, and the values include that. These atoms have lost at least half of their shortest bonds to their own crystal, and are bonded to the other: 1 Cu of CuAlO₂ (from O to Al)."]}, "run_times": ["structure search with the learned potential PET-MAD and D3 (228 atoms): 501 s on 16 vCPUs (AMD EPYC).", "r²SCAN+rVV10 potentials and edges of a bulk crystal in our DFT code (4 atoms): 5 s on 16 vCPUs (AMD EPYC).", "HSE06 band edges of a bulk crystal in our DFT code (4 atoms): 6 s on 16 vCPUs (AMD EPYC).", "r²SCAN+rVV10 relaxation of a slab in our DFT code, 3 runs (72 to 228 atoms): 54 to 950 s each on 16 vCPUs (AMD EPYC).", "r²SCAN+rVV10 single point of a slab in our DFT code, 3 runs (72 to 228 atoms): 47 to 434 s each on 16 vCPUs (AMD EPYC, Intel Xeon)."]}